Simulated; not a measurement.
{"formula": "KGdSiSe4", "space_group": "P2_1", "property": "magnetic ground state among collinear orders", "method": {"name": "r²SCAN+rVV10", "program": "dft", "known_error": "On compounds whose moments are Gd's in our tests, it told rightly whether a magnet has a net moment or is an antiferromagnet in 74 of 88, and gave a net moment to 14 of the 68 antiferromagnets. Its competing phases and elements may have used any of our builds. Put on one zero, their energies agreed within 0.13 meV per atom in nine of ten, but about one magnetic run in fifty ended in another state."}, "notes": ["The moments are spins alone, and a site's is that within a sphere whose radius is about 0.4 of its atom's shortest bond.", "The gap in r²SCAN+rVV10 is typically 20 to 30% too narrow, by our tests."], "caution": "Some of these results are doubtful; see the notes after them.", "structure": {"cell": {"a": 6.667, "b": 6.923, "c": 8.813, "beta": 107.99}, "sites": [["K", "2a", 0.2427, 0, 0.4376], ["Gd", "2a", 0.2689, 0.0116, 0.9478], ["Si", "2a", 0.2826, 0.4757, 0.1798], ["Se", "2a", 0.0783, 0.4225, 0.9249], ["Se", "2a", 0.0857, 0.4749, 0.345], ["Se", "2a", 0.47, 0.738, 0.7708], ["Se", "2a", 0.4855, 0.746, 0.2126]], "relaxed_in": "r²SCAN+rVV10", "starting_structure": "a guess, made by putting other elements into another crystal's structure, and relaxing or resizing it with learned potentials"}, "values": {"magnetic_order": "antiferromagnetic", "kind_of_order_is_decided_in_this_method": false, "net_moment_μB_per_formula_unit": 0.0, "site_moments_μB": {"Gd": [7.0, -7.0]}, "list_of_orders": [{"order": "spins opposed in half of the Gd–Gd pairs at 4.54 Å, half at 5.27 Å, none at 6.67 Å and half at 8.35 Å", "energy_meV_per_magnetic_atom": -0.1}, {"order": "the ground state's order (spins opposed in all of the Gd–Gd pairs at 4.54 Å, all at 5.27 Å, none at 6.67 Å and all at 8.35 Å)", "energy_meV_per_magnetic_atom": -0.1}, {"order": "spins opposed in all of the Gd–Gd pairs at 4.54 Å, all at 5.27 Å, none at 6.67 Å and none at 8.35 Å", "energy_meV_per_magnetic_atom": -0.1}, {"order": "spins opposed in half of the Gd–Gd pairs at 4.54 Å, half at 5.27 Å, all at 6.67 Å and half at 8.35 Å", "energy_meV_per_magnetic_atom": 0.0}, {"order": "parallel spins", "energy_meV_per_magnetic_atom": 0}]}, "ground_state": {"method": "r²SCAN+rVV10", "program": "dft", "energy_above_hull_meV_per_atom": 0}, "notes_on_the_results": {"notes": ["By their coarse meshes of k-points, the list's energies can be several meV off.", "The lowest orders that were compared lie within 1 meV per magnetic atom of each other, so in this method the crystal would order only below about 10 K, if at all, unless other pairs of spins couple more strongly.", "The magnetic order is undecided, since the lowest states are too close to rank with confidence. One of them has a net moment of 7.0 μB per formula unit, and the values are for another. Spins are opposed in all of the Gd–Gd pairs at 4.54 Å and in all at 5.27 Å. The spins form alternating (010) layers, 3.5 Å apart.", "This is the lowest state found from ten collinear starts. The list's distances and energies, per Gd, are from rougher runs with fewer k-points, on the structure relaxed from parallel spins. With the full k-points, and relaxed only where that promised a gain, this state lies 0.1 meV per Gd below parallel spins. Relaxing this order promised next to no gain, so its structure is the one to which the parallel start relaxed. The list leaves out further states, from 0.0 up."]}}